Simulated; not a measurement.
{"reaction": "Rh(CH2CHCH2)(CO)2 + In(CH3)3 → Rh(CH3)(CO)2 + In(CH2CHCH2)(CH3)2", "what": "Exchange of ligands in the gas: CH2CHCH2 on Rh changes places with CH3 on the In of In(CH3)3.", "abbreviations": {"CH2CHCH2": "allyl"}, "about": "One reaction of two uncharged molecules in the gas. The first is a precursor for atomic layer or chemical vapour deposition, a fragment of one or the product of its earlier exchanges, and the other a co-reactant, etchant, by-product or radical that it may meet. Such reactions run where doses overlap, and are only analogues of those on a surface. The reaction was listed by rule, so the same pair may react faster in another way, and its molecules may never have been made. Each is taken as a monomer, though some, such as BH3 and many of Al's, dimerise. Formulas show which atoms are joined, and no multiple bonds.", "method": {"program": "PySCF 2.15.1, in Gaussian basis sets with density fitting. Elements beyond Kr have scalar-relativistic core potentials, and lighter ones no relativity.", "search": "The learned potential OrbMol-v2 searched each molecule's shapes, conformers and spins. It sought the path from random guesses with the bonds half made, and by drawing the free molecules together, and followed each saddle down on both sides. Isomers of one complex are taken to interconvert freely.", "structures": "The lowest few forms of each molecule and the lowest path's saddles were relaxed in ωB97X-D3(BJ), in def2-TZVP with def2-SVP on C and H. So were that path's intermediates, and the reactants' complex and the deepest one where the potential binds them by over 34 kJ/mol, in one whole spin. That functional also gave the harmonic vibrations (by finite differences), the dipoles, the Mayer bond orders and the Hirshfeld charges, whose free atoms are spherical, spin-restricted Hartree–Fock ones.", "energies": "Single points on those structures in def2-TZVPD, with no counterpoise correction. ωB97M-V is the main method, and each molecule has the spin that is lowest in it. Open shells are unrestricted, and so is a singlet saddle, pair's complex or molecule with a partly filled d shell, where ωB97X-D3(BJ) finds that lower. Those states were tested for stability only in that functional, from which the others start. The d⁰ molecules of Cr, Ru and Os were tested too, unless a doubt says otherwise, but are taken as open shells only where all four functionals prefer that by 8 kJ/mol or more, since exact exchange favours it. Other singlet molecules are restricted and untested. r²SCAN has no exact exchange, and usually puts barriers too low. Spin–orbit coupling is left out, but for the levels of free O, OH and halogen atoms, which are from separate first-order PBE0 runs in our DFT code.", "CCSD(T)": "On restricted Hartree–Fock orbitals with a frozen core, in def2-TZVPP, plus MP2's change on going to def2-QZVPP. It isn't extrapolated to a complete basis. Transition metals' outer s and p shells, and the d shells of Ga to Br and In to I, are correlated in these valence bases with no counterpoise correction, which overbinds their saddles and complexes (by up to 26 kJ/mol, or 39%, in a few tests in MP2).", "thermal_terms": "Ideal gases at 1 bar, of rigid rotors with unscaled harmonic vibrations, each in one conformer. The entropy of modes under about 100 cm⁻¹ is damped by Grimme's formula. All the methods share these terms.", "rates": "Transition-state theory from the free reactants over each saddle, with Eckart's tunnelling. That is in series with their meeting, as hard spheres 5 Å across, and with the products' parting, by detailed balance with such a meeting (or for a single product, with its falling apart at kT/h). They're forward rates, in the limit of high pressure, with any complex in a steady state. An error of 10 kJ/mol changes one eightfold at 300 °C. The shared entropies' error can be tenfold too, and isn't in the spread."}, "known_errors": ["Against measurements on small molecules, ωB97M-V missed three of our five marks. Its reaction enthalpies are off by 7 kJ/mol on average (8%) in 27 cases with no transition metal, which passed, and by 20 (24%) in 14 with one, which missed. Its 16 rates of abstraction are off threefold on average, which passed. Its 12 other rates are off twentyfold, and their changes between like cases by 106%, which missed. The worst are its only two of transition metals: Ti(NMe2)4 with NH3 is ten million times too slow, for no known reason, and Fe(CO)4 with H2, which changes spin, 20,000 times too fast. Its 20 activation energies are off by 7 kJ/mol (42%), which missed. In that order CCSD(T), which lacks that Ti case, is off by 6%, 16%, elevenfold, eightfold and 21%. Four more cases have no calculated rate. Nearly all the rates are of silanes and germanes, and none is of Mo, W, Ru, Rh or Ir, nor of an exchange between centres, a silylation, an addition to an oxo or a transfer of O.", "In 47 random cases with a rate, most of them small, a separate search from other random starts gave one over ten times higher in 1 (2%), by 300,000 times, and over ten times lower in 2.", "DFT refines only the potential's lowest saddle for a stage, unless that fails. "], "molecules": {"Rh(CH2CHCH2)(CO)2": {"spin": "singlet", "reacting_bonds": ["Rh–C 2.17 Å, order 0.55; summed over that group's 3 donor atoms, 1.51"], "charges_e": ["Rh +0.16"], "dipole_D": 2.03, "symmetry_number": 1}, "In(CH3)3": {"spin": "singlet", "reacting_bonds": ["In–C 2.15 Å, order 1.03"], "charges_e": ["In +0.60"], "dipole_D": 0.01, "symmetry_number": 6}, "Rh(CH3)(CO)2": {"spin": "singlet", "reacting_bonds": ["Rh–C 2.04 Å, order 0.86"], "charges_e": ["Rh +0.23"], "dipole_D": 1.85, "symmetry_number": 1}, "In(CH2CHCH2)(CH3)2": {"spin": "singlet", "reacting_bonds": ["In–C 2.18 Å, order 0.87; summed over that group's 3 donor atoms, 1.17"], "charges_e": ["In +0.56"], "dipole_D": 0.64, "symmetry_number": 1}}, "reaction_enthalpy_at_298_K_kJ_mol": {"ωB97M-V": 158.0, "PW6B95-D3(BJ)": 157.7, "PBE0-D3(BJ)": 157.2, "r²SCAN-D4": 157.2, "CCSD(T)": 163.1, "range": "5.9 kJ/mol, 4% of their mean size", "signs": "agree"}, "of_which_zero_point_kJ_mol": -3.5, "reaction_entropy_at_298_K_J_mol_K": 27.6, "ωB97M-V_reaction_free_energy_at_1_bar_kJ_mol": {"100 °C": 147.9, "200 °C": 145.5, "300 °C": 143.2, "400 °C": 140.9}, "paths": [{"whole_spin": "singlet", "tries": 64, "path": "The lowest found. A lower one may exist.", "stages": [{"saddle_between": "the reactants' complex and the products' complex, by descents in DFT", "imaginary_mode_cm-1": "100i", "enthalpy_over_the_free_reactants_at_298_K_kJ_mol": {"ωB97M-V": 39.8, "PW6B95-D3(BJ)": 40.6, "PBE0-D3(BJ)": 36.9, "r²SCAN-D4": 27.5, "range": "13.1 kJ/mol, 36% of their mean size", "signs": "agree"}, "of_which_zero_point_kJ_mol": 6.4, "entropy_at_298_K_J_mol_K": -213.5, "parting": ["Rh–C 2.19 Å, order 0.57; summed over that group's 3 donor atoms, 1.31", "In–C 2.41 Å, order 0.36"], "forming": ["Rh–C 2.28 Å, order 0.67", "In–C 2.44 Å, order 0.42; summed over that group's 3 donor atoms, 0.45"], "other_bonds_between_the_two": ["Rh–In 2.73 Å, order 0.16"], "charge_on_the_first_reactants_atoms_e": 0.12, "structure_Å": "Rh 0.00 0.00 0.00; C 1.41 -1.92 1.19; H 2.36 -1.74 1.72; H 0.90 -2.84 1.49; C 1.46 -1.64 -0.21; H 1.00 -2.36 -0.90; C 2.02 -0.45 -0.74; H 2.15 -0.36 -1.82; H 2.72 0.12 -0.12; C -0.74 -0.35 -1.70; O -1.15 -0.53 -2.75; C -1.73 0.40 0.69; O -2.76 0.66 1.08; In 0.77 -0.06 2.62; C 0.86 1.81 1.09; H 0.55 2.36 0.19; H 0.38 2.36 1.93; H 1.95 1.91 1.19; C 2.69 0.31 3.53; H 2.68 1.25 4.10; H 3.47 0.39 2.76; H 2.96 -0.50 4.22; C -1.04 -0.25 3.79; H -1.59 0.71 3.80; H -1.70 -1.02 3.38; H -0.79 -0.51 4.83"}], "lowest_complexes_found": [{"what": "the reactants' complex", "enthalpy_over_the_free_reactants_at_298_K_kJ_mol": {"ωB97M-V": -50.9, "PW6B95-D3(BJ)": -48.5, "PBE0-D3(BJ)": -46.1, "r²SCAN-D4": -51.4, "range": "5.3 kJ/mol, 11% of their mean size", "signs": "agree"}, "entropy_at_298_K_J_mol_K": -193.1, "parting": ["Rh–C 2.16 Å, order 0.61; summed over that group's 3 donor atoms, 1.67", "In–C 2.17 Å, order 1.04"], "forming": ["Rh–C 3.74 Å, order 0.00", "In–C 3.47 Å, order 0.00"], "other_bonds_between_the_two": ["Rh–In 2.84 Å, order 0.12"], "charge_on_the_first_reactants_atoms_e": 0.26}]}], "rates": {"°C": [100, 200, 300, 400], "log10_rate_constant_cm3_per_molecule_and_s": {"ωB97M-V": [-30.3, -25.6, -22.6, -20.6], "PW6B95-D3(BJ)": [-30.3, -25.6, -22.6, -20.6], "PBE0-D3(BJ)": [-30.2, -25.6, -22.5, -20.5], "r²SCAN-D4": [-30.2, -25.6, -22.5, -20.4], "range": [0.1, 0.0, 0.1, 0.2]}, "ωB97M-V_log10_chance_per_collision": [-20.7, -16.1, -13.1, -11.1], "ωB97M-V_limited_at_300_°C_by": "the products' parting, so this is only a ceiling, and the need to line up can make the real rate far lower", "ωB97M-V_tunnelling_factor_at_the_highest_saddle": [1.0, 1.0, 1.0, 1.0]}, "run_times": ["search over shapes, conformers and spins, with the learned potential OrbMol-v2, 4 runs (9 to 17 atoms): 17 to 95 s each on 4 vCPUs (AMD EPYC, Intel Xeon).", "ωB97X-D3(BJ) relaxations and vibrations, and single points in four functionals, in PySCF, 3 runs (9 to 17 atoms): 251 to 844 s each on 8 vCPUs (AMD EPYC, Intel Xeon).", "ωB97X-D3(BJ) relaxations and vibrations, and single points in four functionals, in PySCF (13 atoms): 356 s on 4 vCPUs (AMD EPYC).", "search for a reaction's path, with the learned potential OrbMol-v2 (26 atoms): 1,229 s on 16 vCPUs (AMD EPYC).", "ωB97X-D3(BJ) saddle search and vibrations, and single points in four functionals, in PySCF (26 atoms): 4,535 s on 16 vCPUs (AMD EPYC).", "ωB97X-D3(BJ) relaxation of a complex, its vibrations, and single points in four functionals, in PySCF (26 atoms): 3,343 s on 16 vCPUs (AMD EPYC).", "CCSD(T) in a triple-zeta basis, and MP2 in that and a quadruple-zeta one, in PySCF, 3 runs (9 to 17 atoms): 1,236 to 2,794 s each on 16 vCPUs (AMD EPYC).", "CCSD(T) in a triple-zeta basis, and MP2 in that and a quadruple-zeta one, in PySCF (13 atoms): 517 s on 8 vCPUs (AMD EPYC)."]}